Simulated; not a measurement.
{"series": "Paramagnetic defects on a site of O in hexagonal La₂O₃, at the charge -1", "what_changes": "what is there (a small v is a vacancy)", "about": "These values are gathered from the members' own records, and the series may have further members that aren't given here. A pair of members is compared in the methods that have both. The methods disagree on it if two put it in opposite orders, each by more than any stated margin, and it's otherwise too close to tell if one is within that margin. Signs are counted likewise. A percentage is null where the mean size is within the margin. Agreement between methods doesn't show that they're right.", "quantities": [{"quantity": "the principal hyperfine coupling of ¹³⁹La, for the shell and along the axis where it's largest in HSE06, in MHz", "methods_and_checks": ["These are calculated by DFT in VASP, in HSE06, a dielectric-dependent PBE0, r²SCAN and PBEsol, all at HSE06's static structure, with no spin–orbit coupling. Even in the hybrids, a small isotropic part can be off by tens of per cent or more for that reason, as each record's tests on radicals show. Each cell has one k-point. For the same spin density a coupling goes as 1/S. Against measured couplings, HSE06's median error in size was 7% for nuclei other than transition-metal guests' own, which passed our check, and 39% for those, which missed it: d³ and d⁵ ions were too small, and the d⁷ and d⁸ ions of Co, Ni and Cu too large."], "members": [{"member": "C_O, S = 1/2", "note": "on site 1 of O's 2 kinds (6 La at a mean 2.73 Å in the crystal)", "HSE06": 73.7, "DD-PBE0": 73.3, "r²SCAN": 79.3, "PBEsol": 68.1}, {"member": "v_O, S = 1/2", "note": "on site 1 of O's 2 kinds (6 La at a mean 2.73 Å in the crystal)", "HSE06": 25.0, "DD-PBE0": 24.4, "r²SCAN": 30.4, "PBEsol": 26.6}], "agreement": {"margin": 1.0, "all methods": {"on_each_member's_sign": {"agree": 2, "disagree": 0}, "on_each_pair's_order": {"agree": 1, "disagree": 0}}, "DD-PBE0 against HSE06": {"on_each_member's_sign": {"agree": 2, "disagree": 0}, "on_each_pair's_order": {"agree": 1, "disagree": 0}, "mean_difference": -0.5, "mean_absolute_difference_as_percent_of_the_mean_size": 1.0, "mean_absolute_difference_in_changes_between_members_as_percent_of_their_mean_size": 0.4}, "r²SCAN against HSE06": {"on_each_member's_sign": {"agree": 2, "disagree": 0}, "on_each_pair's_order": {"agree": 1, "disagree": 0}, "mean_difference": 5.5, "mean_absolute_difference_as_percent_of_the_mean_size": 11.1, "mean_absolute_difference_in_changes_between_members_as_percent_of_their_mean_size": 0.4}, "PBEsol against HSE06": {"on_each_member's_sign": {"agree": 2, "disagree": 0}, "on_each_pair's_order": {"agree": 1, "disagree": 0}, "mean_difference": -2.0, "mean_absolute_difference_as_percent_of_the_mean_size": 7.3, "mean_absolute_difference_in_changes_between_members_as_percent_of_their_mean_size": 14.8}}}, {"quantity": "the principal hyperfine coupling of ¹⁷O, for the shell and along the axis where it's largest in HSE06, in MHz", "methods_and_checks": ["These are calculated by DFT in VASP, in HSE06, a dielectric-dependent PBE0, r²SCAN and PBEsol, all at HSE06's static structure, with no spin–orbit coupling. Even in the hybrids, a small isotropic part can be off by tens of per cent or more for that reason, as each record's tests on radicals show. Each cell has one k-point. For the same spin density a coupling goes as 1/S. Against measured couplings, HSE06's median error in size was 7% for nuclei other than transition-metal guests' own, which passed our check, and 39% for those, which missed it: d³ and d⁵ ions were too small, and the d⁷ and d⁸ ions of Co, Ni and Cu too large."], "members": [{"member": "C_O, S = 1/2", "note": "on site 1 of O's 2 kinds (6 La at a mean 2.73 Å in the crystal)", "HSE06": -4.84, "DD-PBE0": -4.8, "r²SCAN": -5.23, "PBEsol": -4.92}, {"member": "v_O, S = 1/2", "note": "on site 1 of O's 2 kinds (6 La at a mean 2.73 Å in the crystal)", "HSE06": -9.28, "DD-PBE0": -9.18, "r²SCAN": -10.8, "PBEsol": -5.38}], "agreement": {"margin": 1.0, "all methods": {"on_each_member's_sign": {"agree": 2, "disagree": 0}, "on_each_pair's_order": {"agree": 0, "disagree": 0, "too_close_to_tell": 1}}, "DD-PBE0 against HSE06": {"on_each_member's_sign": {"agree": 2, "disagree": 0}, "on_each_pair's_order": {"agree": 1, "disagree": 0}, "mean_difference": 0.07, "mean_absolute_difference_as_percent_of_the_mean_size": 1.0, "mean_absolute_difference_in_changes_between_members_as_percent_of_their_mean_size": 1.4}, "r²SCAN against HSE06": {"on_each_member's_sign": {"agree": 2, "disagree": 0}, "on_each_pair's_order": {"agree": 1, "disagree": 0}, "mean_difference": -0.955, "mean_absolute_difference_as_percent_of_the_mean_size": 13.5, "mean_absolute_difference_in_changes_between_members_as_percent_of_their_mean_size": 25.5}, "PBEsol against HSE06": {"on_each_member's_sign": {"agree": 2, "disagree": 0}, "on_each_pair's_order": {"agree": 0, "disagree": 0, "too_close_to_tell": 1}, "mean_difference": 1.91, "mean_absolute_difference_as_percent_of_the_mean_size": 28.2, "mean_absolute_difference_in_changes_between_members_as_percent_of_their_mean_size": 89.6}}}]}